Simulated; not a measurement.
{"series": "Single impacts of Cl on Si(100)-(2×1), with one Br on each dimer atom, along the normal, aimed at a point 0.1 Å from the highest Si atom", "what_changes": "the impact's energy", "about": "These values are gathered from the members' own records, and the series may have further members that aren't given here. A pair of members is compared in the methods that have both. The methods disagree on it if two put it in opposite orders, each by more than any stated margin, and it's otherwise too close to tell if one is within that margin. Signs are counted likewise. A percentage is null where the mean size is within the margin. Agreement between methods doesn't show that they're right.", "quantities": [{"quantity": "the share of its energy that the projectile takes away, in %", "methods_and_checks": ["Each value is from one trajectory of a neutral atom into a slab at rest, by Born–Oppenheimer dynamics in VASP in the functional that is named. It hasn't been checked against measurements. The periodic cells are small, which can change what leaves and the damage. Such cells were tested against much larger ones with Ar, on a learned potential. Where either cell lost an atom off its top, both lost as many in about 70%. The counts of broken bonds differed by 28% of their mean. Bonds are judged by distance."], "members": [{"member": "5 eV", "note": "In r²SCAN: The Cl is reflected, and keeps 1.24 eV (24.7% of its energy). Nothing else leaves within 486 fs. No bond is left broken or new.", "r²SCAN": 24.7}, {"member": "25 eV", "note": "In r²SCAN: The Cl is reflected, and keeps 3.14 eV (12.5% of its energy). Nothing else leaves within 603 fs. Once relaxed, atoms of the slab that have moved by over 1 Å: 2 Si and 3 Br (the deepest began level with the host's top), of which 1 took a like atom's place. The furthest move is 3.92 Å. Bonds between its remaining atoms that are broken: 2 Si–Br and 2 Si–Si. New ones: 4 Si–Br (2.24 to 2.45 Å).", "r²SCAN": 12.5}]}, {"quantity": "the projectile's greatest depth beneath the host's highest atom, in Å", "methods_and_checks": ["Each value is from one trajectory of a neutral atom into a slab at rest, by Born–Oppenheimer dynamics in VASP in the functional that is named. It hasn't been checked against measurements."], "members": [{"member": "5 eV", "r²SCAN": -3.56}, {"member": "25 eV", "r²SCAN": -2.85}]}, {"quantity": "the greatest kinetic energy of any of the slab's atoms, in eV", "methods_and_checks": ["Each value is from one trajectory of a neutral atom into a slab at rest, by Born–Oppenheimer dynamics in VASP in the functional that is named. It hasn't been checked against measurements."], "members": [{"member": "5 eV", "r²SCAN": 2.82}, {"member": "25 eV", "r²SCAN": 12.75}]}, {"quantity": "the potential energy at the step with the greatest force on the projectile, in eV", "methods_and_checks": ["Single points in VASP on structures from one r²SCAN trajectory for each member, counted from the slab at rest and the projectile far away. All the methods share those structures, and what an impact leaves is partly chance, so their agreement doesn't make a jump between members a trend. No such energy has been checked against a measurement."], "members": [{"member": "5 eV", "r²SCAN": 2.95, "r²SCAN+rVV10": 2.84, "PBEsol": 2.26, "RPBE": 3.08}, {"member": "25 eV", "r²SCAN": 12.75, "r²SCAN+rVV10": 12.61, "PBEsol": 11.85, "RPBE": 13.03}], "agreement": {"margin": 0.2, "all methods": {"on_each_member's_sign": {"agree": 2, "disagree": 0}, "on_each_pair's_order": {"agree": 1, "disagree": 0}}, "r²SCAN+rVV10 against r²SCAN": {"on_each_member's_sign": {"agree": 2, "disagree": 0}, "on_each_pair's_order": {"agree": 1, "disagree": 0}, "mean_difference": -0.125, "mean_absolute_difference_as_percent_of_the_mean_size": 1.6, "mean_absolute_difference_in_changes_between_members_as_percent_of_their_mean_size": 0.3}, "PBEsol against r²SCAN": {"on_each_member's_sign": {"agree": 2, "disagree": 0}, "on_each_pair's_order": {"agree": 1, "disagree": 0}, "mean_difference": -0.795, "mean_absolute_difference_as_percent_of_the_mean_size": 10.1, "mean_absolute_difference_in_changes_between_members_as_percent_of_their_mean_size": 2.1}, "RPBE against r²SCAN": {"on_each_member's_sign": {"agree": 2, "disagree": 0}, "on_each_pair's_order": {"agree": 1, "disagree": 0}, "mean_difference": 0.205, "mean_absolute_difference_as_percent_of_the_mean_size": 2.6, "mean_absolute_difference_in_changes_between_members_as_percent_of_their_mean_size": 1.5}}}]}